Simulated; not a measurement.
{"material": "amorphous Si₃₈Al₃₄Y₂₈ oxynitride with 31% N", "family": "silicate, aluminate and oxynitride glasses", "design": {"Al": 34, "Mg": 0, "Sr": 0, "La": 0, "Y": 28, "Sc": 0, "Ta": 0, "Ti": 0, "nitrogen": 31}, "nominal_atomic_percent": {"Si": 15.43, "Al": 13.8, "Y": 11.37, "O": 40.99, "N": 18.41}, "method": "One small cell of this glass, which a learned potential quenched from the melt. r²SCAN in the DFT code relaxed the atoms without spin, in a cell whose volume the potential had set, and HSE06 was run on the result. A gap lies between a cell's highest filled and lowest empty levels at Γ, so tail and defect states count. The formation energy is from the elements' crystals and O₂ and N₂ molecules, with no correction. The quench is many orders of magnitude faster than any real melt's, and the glass has no hydrogen or pores, so a deposited film may be denser or lighter. This composition may crystallise, unmix or lose nitrogen when it is really melted.", "check_against_measurements": "None of these values has been checked against measurements.", "atoms_in_the_cell": {"Al": 11, "N": 15, "O": 33, "Si": 12, "Y": 10}, "shows_crystalline_order": false, "formation_energy_ev_per_atom": -2.635, "r2scan_gap_ev": 3.192, "hse06_gap_ev": 4.075, "relaxation": {"converged": true, "steps": 14, "energy_change_ev": -0.224, "largest_force_left_ev_per_angstrom": 0.038}, "structure_from_the_learned_potential": {"cubic_cell_side_angstrom": 10.066, "positions_angstrom": {"Al": [[5.094, 1.05, 7.169], [9.89, 6.87, 1.498], [2.965, 1.71, 8.878], [3.729, 9.87, 5.067], [7.131, 2.96, 3.674], [4.368, 2.057, 3.794], [6.394, 8.463, 5.752], [0.9, 3.773, 4.778], [0.078, 6.538, 8.949], [0.996, 1.022, 6.571], [7.835, 0.712, 6.028]], "N": [[6.607, 4.458, 4.607], [3.184, 8.22, 1.469], [6.558, 5.394, 7.317], [0.29, 7.692, 5.319], [4.153, 5.293, 5.983], [4.762, 9.086, 6.538], [9.868, 0.287, 2.391], [0.844, 6.959, 2.9], [6.881, 1.025, 7.604], [7.827, 7.974, 6.837], [0.811, 2.896, 6.371], [3.237, 7.594, 8.605], [6.663, 4.608, 1.347], [1.861, 5.366, 4.82], [5.778, 2.137, 2.585]], "O": [[4.132, 6.03, 3.173], [3.494, 3.588, 3.7], [4.377, 3.378, 0.445], [3.557, 0.526, 3.322], [6.56, 10.058, 0.459], [3.336, 8.205, 4.283], [0.95, 7.678, 0.161], [1.606, 0.815, 8.193], [0.951, 2.776, 3.336], [0.036, 5.423, 0.485], [7.175, 9.682, 4.736], [2.919, 5.647, 0.254], [8.489, 2.757, 2.531], [0.322, 8.003, 7.859], [0.312, 2.5, 0.883], [6.084, 6.943, 4.972], [8.807, 0.667, 9.483], [6.798, 2.437, 9.96], [2.679, 1.335, 0.529], [2.022, 0.056, 5.527], [9.354, 3.672, 8.332], [8.368, 6.45, 9.005], [4.24, 2.449, 7.896], [7.955, 2.197, 5.117], [4.67, 1.376, 5.416], [5.911, 7.721, 8.663], [9.502, 0.032, 6.361], [4.35, 0.056, 8.855], [5.538, 8.248, 2.619], [2.081, 3.421, 8.874], [8.285, 7.492, 1.981], [1.028, 5.48, 7.766], [9.505, 4.98, 4.715]], "Si": [[4.56, 8.583, 8.197], [5.838, 5.476, 5.733], [3.474, 5.063, 4.426], [0.849, 3.808, 7.834], [2.674, 7.259, 0.144], [5.843, 3.166, 1.152], [9.924, 1.983, 2.395], [4.003, 7.67, 2.855], [9.451, 8.381, 6.581], [0.471, 6.292, 4.356], [7.182, 6.877, 7.989], [7.236, 0.927, 9.303]], "Y": [[4.41, 0.136, 1.222], [8.576, 3.89, 0.346], [1.269, 9.076, 3.59], [4.301, 4.591, 8.511], [2.25, 3.7, 1.169], [7.606, 9.543, 2.419], [2.277, 7.083, 6.573], [8.23, 3.967, 6.349], [0.658, 0.183, 0.056], [6.643, 6.159, 2.842]]}}, "structure_relaxed_by_dft": {"cubic_cell_side_angstrom": 10.066, "positions_angstrom": {"Al": [[5.133, 1.096, 7.155], [9.831, 6.845, 1.469], [3.0, 1.714, 8.856], [3.716, 9.876, 5.071], [7.135, 3.059, 3.49], [4.345, 2.036, 3.775], [6.392, 8.498, 5.694], [0.818, 3.704, 4.89], [0.017, 6.525, 8.928], [1.008, 0.987, 6.571], [7.858, 0.762, 5.949]], "N": [[6.525, 4.436, 4.651], [3.133, 8.229, 1.488], [6.468, 5.475, 7.332], [0.244, 7.626, 5.29], [4.101, 5.341, 5.961], [4.797, 9.131, 6.51], [10.027, 0.096, 2.247], [0.812, 6.792, 2.857], [6.947, 1.119, 7.557], [7.788, 8.017, 6.804], [0.811, 2.856, 6.48], [3.178, 7.74, 8.586], [6.996, 4.31, 1.803], [1.803, 5.284, 4.812], [5.683, 2.038, 2.498]], "O": [[4.101, 6.002, 3.143], [3.451, 3.573, 3.625], [4.526, 3.711, 0.471], [3.524, 0.496, 3.345], [6.672, 0.039, 0.369], [3.357, 8.164, 4.294], [0.895, 7.689, 0.146], [1.657, 0.785, 8.19], [0.781, 2.446, 3.701], [10.003, 5.411, 0.432], [7.182, 9.718, 4.688], [2.879, 5.729, 0.167], [8.423, 2.166, 2.487], [0.281, 8.011, 7.832], [0.51, 2.569, 1.163], [6.074, 6.961, 4.952], [8.887, 1.076, 9.542], [6.728, 2.532, 9.907], [2.807, 1.382, 0.517], [2.015, 10.007, 5.574], [9.329, 3.777, 8.358], [8.318, 6.581, 9.019], [4.256, 2.508, 7.885], [7.944, 2.246, 5.035], [4.629, 1.411, 5.421], [5.869, 7.788, 8.676], [9.5, 0.022, 6.322], [4.421, 0.137, 8.814], [5.513, 8.239, 2.582], [2.058, 3.404, 8.929], [8.269, 7.539, 1.991], [1.055, 5.49, 7.772], [9.444, 4.911, 4.748]], "Si": [[4.548, 8.656, 8.164], [5.788, 5.513, 5.729], [3.42, 5.035, 4.412], [0.831, 3.826, 7.884], [2.615, 7.336, 0.113], [5.897, 3.179, 1.192], [10.009, 1.772, 2.504], [3.998, 7.648, 2.848], [9.419, 8.368, 6.541], [0.416, 6.203, 4.346], [7.141, 6.954, 7.993], [7.283, 1.051, 9.262]], "Y": [[4.489, 0.136, 1.24], [8.738, 3.596, 0.416], [1.313, 8.937, 3.54], [4.258, 4.666, 8.402], [2.388, 3.839, 1.184], [7.693, 9.681, 2.371], [2.239, 7.13, 6.529], [8.095, 3.915, 6.38], [0.687, 0.161, 0.011], [6.696, 6.19, 2.905]]}}, "run_times": ["a learned potential's quench at 7 K/ps in LAMMPS, 4 melts to a run, 4 runs (399 atoms): 2,455 to 4,238 s each on 4 vCPUs (AMD EPYC).", "a learned potential's quench of 6 small cells in LAMMPS (79 atoms): 306 s on 4 vCPUs (AMD EPYC).", "r²SCAN relaxation, 6 runs (79 to 81 atoms): 22 to 83 s each on 16 vCPUs (Intel Xeon).", "r²SCAN single point, 6 runs (79 to 81 atoms): 6 to 13 s each on 16 vCPUs (Intel Xeon).", "HSE06 single point, 6 runs (79 to 81 atoms): 18 to 31 s each on 16 vCPUs (Intel Xeon)."]}